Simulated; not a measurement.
{"series": "The 180° wall on (11-20), the armchair inversion boundary, in AlN alloyed with Y, in arrangement 1", "what_changes": "the share of its Al that is replaced", "about": "These values are gathered from the members' own records, and the series may have further members that aren't given here. A pair of members is compared in the methods that have both. The methods disagree on it if two put it in opposite orders, each by more than any stated margin, and it's otherwise too close to tell if one is within that margin. Signs are counted likewise. A percentage is null where the mean size is within the margin. Agreement between methods doesn't show that they're right.", "quantities": [{"quantity": "the wall's energy, in mJ/m²", "methods_and_checks": ["Plane-wave PAW DFT at 0 K in the DFT code. The structures are r²SCAN+rVV10's, and the other methods are single points on those, scaled to their own lattices. No directly measured wall energy was found to check these against."], "members": [{"member": "8.3%", "r²SCAN+rVV10": 246.0, "r²SCAN": 232.0, "PBEsol": 241.0, "LDA": 254.0, "HSE06": 234.0}, {"member": "16.7%", "r²SCAN+rVV10": 247.0, "r²SCAN": 236.0, "PBEsol": 234.0, "LDA": 247.0, "HSE06": 233.0}, {"member": "25.0%", "r²SCAN+rVV10": 236.0, "r²SCAN": 227.0, "PBEsol": 219.0, "LDA": 231.0, "HSE06": 222.0}, {"member": "33.3%", "r²SCAN+rVV10": 210.0, "r²SCAN": 203.0, "PBEsol": 190.0, "LDA": 200.0, "HSE06": 198.0}, {"member": "41.7%", "r²SCAN+rVV10": 158.0, "r²SCAN": 154.0, "PBEsol": 139.0, "LDA": 147.0, "HSE06": 148.0}], "agreement": {"margin": 10.0, "all methods": {"on_each_member's_sign": {"agree": 5, "disagree": 0}, "on_each_pair's_order": {"agree": 7, "disagree": 0, "too_close_to_tell": 3}}, "r²SCAN against r²SCAN+rVV10": {"on_each_member's_sign": {"agree": 5, "disagree": 0}, "on_each_pair's_order": {"agree": 7, "disagree": 0, "too_close_to_tell": 3}, "mean_difference": -9.0, "mean_absolute_difference_as_percent_of_the_mean_size": 4.1, "mean_absolute_difference_in_changes_between_members_as_percent_of_their_mean_size": 11.2}, "PBEsol against r²SCAN+rVV10": {"on_each_member's_sign": {"agree": 5, "disagree": 0}, "on_each_pair's_order": {"agree": 8, "disagree": 0, "too_close_to_tell": 2}, "mean_difference": -14.8, "mean_absolute_difference_as_percent_of_the_mean_size": 6.7, "mean_absolute_difference_in_changes_between_members_as_percent_of_their_mean_size": 16.8}, "LDA against r²SCAN+rVV10": {"on_each_member's_sign": {"agree": 5, "disagree": 0}, "on_each_pair's_order": {"agree": 8, "disagree": 0, "too_close_to_tell": 2}, "mean_difference": -3.6, "mean_absolute_difference_as_percent_of_the_mean_size": 3.1, "mean_absolute_difference_in_changes_between_members_as_percent_of_their_mean_size": 22.4}, "HSE06 against r²SCAN+rVV10": {"on_each_member's_sign": {"agree": 5, "disagree": 0}, "on_each_pair's_order": {"agree": 8, "disagree": 0, "too_close_to_tell": 2}, "mean_difference": -12.4, "mean_absolute_difference_as_percent_of_the_mean_size": 5.7, "mean_absolute_difference_in_changes_between_members_as_percent_of_their_mean_size": 4.7}}}, {"quantity": "the mean barrier to one step of the wall, in mJ/m²", "methods_and_checks": ["Plane-wave PAW DFT at 0 K in the DFT code. The structures are r²SCAN+rVV10's, and the other methods are single points on those, scaled to their own lattices. These barriers are for a periodic cell, and none has been checked against a measurement. In AlN eight defects' effects on one changed by 100% of their mean size, on average, in a cell of twice the area. The wall was held flat, so that all the rows of atoms in one plane reverse together. A wall that moves row by row meets lower barriers."], "members": [{"member": "8.3%", "r²SCAN+rVV10": 272.0, "r²SCAN": 273.0, "PBEsol": 248.0, "LDA": 262.0, "HSE06": 269.0}, {"member": "16.7%", "r²SCAN+rVV10": 243.0, "r²SCAN": 243.0, "PBEsol": 220.0, "LDA": 231.0, "HSE06": 241.0}, {"member": "25.0%", "note": "Band 2 didn't fully converge, and the largest force at its top is 0.01 eV/Å.", "r²SCAN+rVV10": 179.0, "r²SCAN": 179.0, "PBEsol": 164.0, "LDA": 172.0, "HSE06": 178.0}, {"member": "33.3%", "r²SCAN+rVV10": 171.0, "r²SCAN": 171.0, "PBEsol": 154.0, "LDA": 163.0, "HSE06": 170.0}, {"member": "41.7%", "r²SCAN+rVV10": 170.0, "r²SCAN": 170.0, "PBEsol": 148.0, "LDA": 157.0, "HSE06": 166.0}], "agreement": {"margin": 10.0, "all methods": {"on_each_member's_sign": {"agree": 5, "disagree": 0}, "on_each_pair's_order": {"agree": 7, "disagree": 0, "too_close_to_tell": 3}}, "r²SCAN against r²SCAN+rVV10": {"on_each_member's_sign": {"agree": 5, "disagree": 0}, "on_each_pair's_order": {"agree": 7, "disagree": 0, "too_close_to_tell": 3}, "mean_difference": 0.2, "mean_absolute_difference_as_percent_of_the_mean_size": 0.1, "mean_absolute_difference_in_changes_between_members_as_percent_of_their_mean_size": 0.7}, "PBEsol against r²SCAN+rVV10": {"on_each_member's_sign": {"agree": 5, "disagree": 0}, "on_each_pair's_order": {"agree": 7, "disagree": 0, "too_close_to_tell": 3}, "mean_difference": -20.2, "mean_absolute_difference_as_percent_of_the_mean_size": 9.8, "mean_absolute_difference_in_changes_between_members_as_percent_of_their_mean_size": 8.7}, "LDA against r²SCAN+rVV10": {"on_each_member's_sign": {"agree": 5, "disagree": 0}, "on_each_pair's_order": {"agree": 7, "disagree": 0, "too_close_to_tell": 3}, "mean_difference": -10.0, "mean_absolute_difference_as_percent_of_the_mean_size": 4.8, "mean_absolute_difference_in_changes_between_members_as_percent_of_their_mean_size": 5.8}, "HSE06 against r²SCAN+rVV10": {"on_each_member's_sign": {"agree": 5, "disagree": 0}, "on_each_pair's_order": {"agree": 7, "disagree": 0, "too_close_to_tell": 3}, "mean_difference": -2.2, "mean_absolute_difference_as_percent_of_the_mean_size": 1.1, "mean_absolute_difference_in_changes_between_members_as_percent_of_their_mean_size": 2.9}}}]}